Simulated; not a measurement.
{"property": "binding of a point defect to a dislocation", "host": "Ru", "host_structure": "hcp", "dislocation": "prismatic ⟨a⟩ edge dislocation", "burgers_vector": "1/3⟨11-20⟩, 2.69 Å long", "line": "[0001]", "glide_plane": "{1-100}", "defect": "Os in place of Ru", "series": ["Substitutes for Ru, and its vacancy, at the prismatic ⟨a⟩ edge dislocation in Ru, by defect", "Os in place of Ru at the dislocations of Ru, by dislocation", "Substitutional Os at the prismatic ⟨a⟩ edge dislocation in hcp elements, by host"], "definition": "The defect's energy in the perfect crystal less that at its best place found at the core, each over the same cell without it, so that a positive value means attraction. The defect is defined by the atoms added and removed, and may take any shape.", "cell": "A periodic cell of 648 atoms, 8.5 Å long along the line, has two straight dislocations of opposite sign. Each lies 21 Å from the nearest other, and the cell was strained to cancel its mean normal stresses across the line, which leaves shear stresses of up to 0.3 GPa. Like dislocations repeat every 37 Å on a glide plane, which makes a split or spread core narrower than a lone one. One dislocation takes the defect.", "method": "Plane-wave PAW DFT in our DFT code, at 0 K, with no vibrations or spin–orbit coupling. Every run has a cutoff of 330 eV (the middle of its fade, and below the program's default for many elements), with our DFT code's larger frozen core for Ru, and Gaussian smearing of 0.25 eV. PBEsol relaxed the structures, at its own lattice. The values in r²SCAN and RPBE are single points on those, scaled to each one's own volume. Each supercell's energy follows our DFT code's search for lower electronic states, magnetic ones included. The reference is a perfect supercell of 256 atoms with the same length along the line. Forces are under 0.02 eV/Å, with the atoms over 11 Å across the line from the defect held, on a 1×1×2 k-mesh that is shifted by a quarter step. Half-shifted meshes of 2×2×7 and 3×3×7 in the two cells, run from the same moments with no new search, change PBEsol's binding by +0.00 eV, which is added to each method's value. They also decide between places within 0.08 eV.", "search": "At the core the learned potential PET-MAD made 47 relaxations, from unlike sites and from random leaps. DFT relaxed 6 structures: the lowest of those and some sites picked for their strain or bonding. The perfect crystal was searched likewise, with 1 in DFT.", "known_errors": "This kind of calculation narrowly missed its check against measurements. r²SCAN gave 9 of 13 bindings within a factor of 1.5 (median error 18%), while H in Al, N in Fe, O in Ta and Ag in Al were 36 to 70% too weak. Differences between like cases had 13 of 16 signs right, but a median error of 53%, where 50% was allowed. That covers only the hosts Al, Fe, Ni, Cu, Ag, Ta and W. In a test with embedded-atom potentials, this cell bound a vacancy 27% more strongly in Mg and 57% more strongly in Zr than a cell over twice as wide. In 5 DFT repeats, a line at least half as long again changed the binding by 0.015 eV (3%) on average. In 11 random cases, a search twice as wide and from another seed changed none by over 0.03 eV (3%). On nine bindings in Al, Cu, Mo and W, eight of them in smaller cells, r²SCAN in VASP differed by 0.012 eV (2%) on average, and by at most 0.035 eV (9%). On 27 in Al, Nb and Ta it differed by 0.029 eV (4%) on average, and most for Fe, whose moments differed too: by 0.12 eV (14%) in Ta, and by 0.23 eV in Nb, where our DFT code found no binding. In 58 tests of r²SCAN, PBEsol and RPBE on small cells, these settings gave forces within 0.5% of those at 600 eV with the default cores.", "binding_energy_eV": {"PBEsol": 0.05, "r²SCAN": 0.04, "RPBE": 0.02}, "agreement": "At least one is within 0.03 eV of zero, so the sign is unsure. They span 0.03 eV, or 82% of their mean size.", "by_place": {"about": "PBEsol's binding at each unlike place that it relaxed, on the relaxations' mesh, plus the finer meshes' change of the best place's binding. So the other rows can be 0.1 eV off.", "columns": ["x from the core's middle (Å)", "y", "the clean site's volume (% over the crystal's)", "nearest atoms", "binding (eV)"], "rows": [[-0.9, 5.7, 7.0, "12 Ru at 2.66–2.87 Å", 0.05], [0.6, 3.4, 9.2, "12 Ru at 2.55–3.12 Å", 0.04], [16.1, 0.2, 0.0, "12 Ru at 2.63–2.69 Å", 0.01, "between the dislocations"], [0.8, 2.1, 11.1, "10 Ru at 2.51–2.86 Å", -0.03], [0.5, -3.6, -5.0, "12 Ru at 2.59–2.66 Å", -0.09], [-1.1, 1.2, 21.2, "12 Ru at 2.57–3.08 Å", -0.22]]}, "structures_in_PBEsol": {"about": "Of the main states. Atoms are given in Å from the guest, with z along the line, and at the core y normal to {1-100}. The crystal's nearest neighbours are 2.66 Å apart. A Löwdin charge depends on its basis, and suits only a comparison of the two places.", "clean_core": {"atoms_unlike_the_crystal's_by_common_neighbour_analysis_in_4.25_ang_of_line": {"bcc": 1, "other": 9}}, "at_the_core": {"ang_from_the_core's_middle": 5.8, "side": "away from the extra half-plane (stretched)", "clean_site's_Voronoi_volume_percent_over_the_crystal's": 7.0, "nearest_atoms": "12 Ru at 2.66–2.87 Å", "ang_off_its_site": 0.0, "host_atoms_that_moved_over_0.3_bonds": 0, "Lowdin_charge_e": 0.23, "moment_added_to_the_cell_muB": 0.0, "atoms": ["Os 0.00 0.00 0.00", "Ru 1.40 0.78 -2.12", "Ru 1.40 0.78 2.12", "Ru -0.03 -1.61 -2.12", "Ru -0.03 -1.61 2.12", "Ru -1.41 0.81 -2.12", "Ru -1.41 0.81 2.12", "Ru 1.38 2.35 0.00", "Ru -1.39 2.37 0.00", "Ru -1.62 -2.23 0.00", "Ru 1.51 -2.33 0.00", "Ru 2.82 0.07 0.00", "Ru -2.87 0.14 0.00", "Ru 0.00 3.12 -2.13", "Ru 0.00 3.12 2.13", "Ru 2.93 -1.48 2.13", "Ru 2.93 -1.48 -2.13", "Ru -2.98 -1.40 -2.12", "Ru -2.98 -1.40 2.13"]}, "in_the_perfect_crystal": {"nearest_atoms": "12 Ru at 2.63–2.69 Å", "ang_off_its_site": 0.0, "host_atoms_that_moved_over_0.3_bonds": 0, "Lowdin_charge_e": 0.24, "moment_added_to_the_cell_muB": 0.0, "atoms": ["Os 0.00 0.00 0.00", "Ru -1.34 -0.78 2.12", "Ru -1.34 -0.78 -2.12", "Ru 0.00 1.56 2.12", "Ru 1.35 -0.78 2.12", "Ru 1.35 -0.78 -2.12", "Ru 0.00 1.56 -2.12", "Ru -1.35 2.33 0.00", "Ru 1.34 -2.33 0.00", "Ru 2.69 0.00 0.00", "Ru 1.35 2.33 0.00", "Ru -2.69 0.00 0.00", "Ru -1.34 -2.33 0.00", "Ru -2.69 1.56 -2.12", "Ru 0.00 -3.11 2.13", "Ru 0.00 -3.11 -2.13", "Ru -2.69 1.56 2.13", "Ru 2.70 1.56 2.12", "Ru 2.70 1.56 -2.13"]}}, "run_times": ["PBEsol relaxation of the host alone in the dipole's cell, with a search for lower electronic states, in our DFT code (648 atoms): 195 s on one H200.", "a search of a defect's sites and shapes, with the learned potential PET-MAD, 2 runs (256 to 648 atoms): 101 to 193 s each on 16 vCPUs (AMD EPYC).", "PBEsol relaxation of the defect in the dipole's cell, with a search for lower electronic states, in our DFT code, 2 runs (648 atoms): 161 to 165 s each on one H100.", "PBEsol relaxation of the defect in the dipole's cell, with a search for lower electronic states, in our DFT code, 4 runs (648 atoms): 146 to 168 s each on one H200.", "PBEsol single point of the host alone in the dipole's cell, on a finer mesh, in our DFT code (648 atoms): 81 s on one H200.", "PBEsol single point of the defect in the dipole's cell, on a finer mesh, in our DFT code (648 atoms): 103 s on one H100.", "PBEsol single point of the defect in the dipole's cell, on a finer mesh, in our DFT code, 2 runs (648 atoms): 84 to 85 s each on one H200.", "r²SCAN single point of the defect in the dipole's cell, with a search for lower electronic states, in our DFT code (648 atoms): 273 s on one H100.", "r²SCAN single point of the host alone in the dipole's cell, with a search for lower electronic states, in our DFT code (648 atoms): 259 s on one H200.", "RPBE single point of the defect in the dipole's cell, with a search for lower electronic states, in our DFT code (648 atoms): 156 s on one H100.", "RPBE single point of the host alone in the dipole's cell, with a search for lower electronic states, in our DFT code (648 atoms): 136 s on one H200.", "PBEsol relaxation of the host alone in the perfect supercell, with a search for lower electronic states, in our DFT code (256 atoms): 602 s on 16 vCPUs (AMD EPYC).", "PBEsol relaxation of the defect in the perfect supercell, with a search for lower electronic states, in our DFT code (256 atoms): 1,125 s on 16 vCPUs (AMD EPYC).", "PBEsol single point of the host alone in the perfect supercell, on a finer mesh, in our DFT code (256 atoms): 25 s on one H200.", "PBEsol single point of the defect in the perfect supercell, on a finer mesh, in our DFT code (256 atoms): 28 s on one H200.", "r²SCAN single point of the defect in the perfect supercell, with a search for lower electronic states, in our DFT code (256 atoms): 1,718 s on 16 vCPUs (AMD EPYC).", "r²SCAN single point of the host alone in the perfect supercell, with a search for lower electronic states, in our DFT code (256 atoms): 907 s on 16 vCPUs (AMD EPYC).", "RPBE single point of the defect in the perfect supercell, with a search for lower electronic states, in our DFT code (256 atoms): 966 s on 16 vCPUs (AMD EPYC).", "RPBE single point of the host alone in the perfect supercell, with a search for lower electronic states, in our DFT code (256 atoms): 582 s on 16 vCPUs (AMD EPYC)."]}